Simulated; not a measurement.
{"series": "Paramagnetic pairs with Sn on a site of Si in silicon, at the charge +1", "what_changes": "its partner (a small v is a vacancy)", "about": "These values are gathered from the members' own records, and the series may have further members that aren't given here. A pair of members is compared in the methods that have both. The methods disagree on it if two put it in opposite orders, each by more than any stated margin, and it's otherwise too close to tell if one is within that margin. Signs are counted likewise. A percentage is null where the mean size is within the margin. Agreement between methods doesn't show that they're right.", "quantities": [{"quantity": "the principal hyperfine coupling of ²⁹Si, for the shell and along the axis where it's largest in HSE06, in MHz", "methods_and_checks": ["These are calculated by DFT in VASP, in HSE06, a dielectric-dependent PBE0, r²SCAN and PBEsol, all at HSE06's static structure, with no spin–orbit coupling. Even in the hybrids, a small isotropic part can be off by tens of per cent or more for that reason, as each record's tests on radicals show. Each cell has one k-point. For the same spin density a coupling goes as 1/S. Against measured couplings, HSE06's median error in size was 7% for nuclei other than transition-metal guests' own, which passed our check, and 39% for those, which missed it: d³ and d⁵ ions were too small, and the d⁷ and d⁸ ions of Co, Ni and Cu too large."], "members": [{"member": "Au_Si, S = 1", "note": "another state is close. In PBEsol this coupling differs between the one k-point and a mesh by 10% of the larger.", "HSE06": -63.0, "DD-PBE0": -54.1, "r²SCAN": -62.4, "PBEsol": -47.7}, {"member": "C_i, S = 1/2", "note": "its one k-point may be rough. In PBEsol this coupling differs between the one k-point and a mesh by 35% of the larger.", "HSE06": -48.7, "DD-PBE0": -46.9, "r²SCAN": -53.0, "PBEsol": -28.9}, {"member": "Co_i, S = 1", "note": "In PBEsol this coupling differs between the one k-point and a mesh by 12% of the larger.", "HSE06": -9.28, "DD-PBE0": -10.7, "r²SCAN": -9.9, "PBEsol": -10.8}, {"member": "Cr_i, S = 5/2", "HSE06": 9.21, "DD-PBE0": 8.34, "r²SCAN": 8.09, "PBEsol": 6.21}, {"member": "Fe_i, S = 3/2", "note": "In PBEsol this coupling differs between the one k-point and a mesh by 14% of the larger.", "HSE06": -5.76, "DD-PBE0": -6.0, "r²SCAN": -5.35, "PBEsol": -5.73}, {"member": "Ni_i, S = 1/2", "note": "its one k-point may be rough; the PAW file's error in its metal's a is large", "HSE06": -34.3, "DD-PBE0": -20.2, "r²SCAN": -27.8, "PBEsol": -15.0}, {"member": "Pt_Si, S = 1/2", "note": "its own record has a further note; the PAW file's error in its metal's a is large. The energy changes little in HSE06 as the spin is shared otherwise among its atoms, so a real centre may share it otherwise, or show an average. In PBEsol this coupling differs between the one k-point and a mesh by 11% of the larger.", "HSE06": -93.4, "DD-PBE0": -79.1, "r²SCAN": -90.8}, {"member": "S_Si, S = 1/2", "note": "its spin is spread widely. In PBEsol this coupling differs between the one k-point and a mesh by 15% of the larger.", "HSE06": -53.8, "DD-PBE0": -48.7, "r²SCAN": -66.1, "PBEsol": -40.3}, {"member": "Se_Si, S = 1/2", "note": "its spin is spread widely. In PBEsol this coupling differs between the one k-point and a mesh by 14% of the larger.", "HSE06": -52.9, "DD-PBE0": -47.2, "r²SCAN": -64.9, "PBEsol": -39.3}, {"member": "Si_i, S = 1/2", "note": "never the lowest charge. In PBEsol this coupling differs between the one k-point and a mesh by 18% of the larger.", "HSE06": -132.0, "DD-PBE0": -107.0, "r²SCAN": -135.0, "PBEsol": -85.0}, {"member": "Te_Si, S = 1/2", "note": "its spin is spread widely. In PBEsol this coupling differs between the one k-point and a mesh by 18% of the larger.", "HSE06": -32.9, "DD-PBE0": -29.2, "r²SCAN": -42.2, "PBEsol": -24.6}, {"member": "v_Si, S = 1/2", "note": "its one k-point may be rough. In PBEsol this coupling differs between the one k-point and a mesh by 21% of the larger."}]}]}